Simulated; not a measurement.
{"formula": "LaAu2(SO4)4", "space_group": "C2/m", "property": "orbital make-up of the electronic states", "method": {"name": "r²SCAN, with Löwdin's projections of the states", "program": "our DFT code", "known_error": "In our tests on 61 crystals, our DFT code and VASP agreed within 0.05 eV on a centre and 1 point on a share nine times in ten, but another choice of orbitals often changes a share by 10 to 60% of itself, and typically moves a centre by 0.1 eV, or by 0.3 for an early metal's d and 0.7 for a metal's p."}, "notes": ["Our DFT code projects the states on free atoms' orbitals, made orthogonal by Löwdin's method, and our own script averages over energy, so counts and shares are approximate.", "A shell's centre is the mean energy of the middle 80% of its filled states, over all its element's atoms, and its marks are the means around their 10% and 90% points. Its count includes its share of the bonds, so a formally empty shell has one too.", "What a shell has below the lowest energy that is counted, as in the 2s bands of N, O and F, is left out, so its count can be short.", "Energies are from the valence-band top, and states are counted down to −12 eV. A shell may have gaps between its marks, so its centre is a mean and needn't be a level. Weight in a distant band can pull a mark far out, and the centre too.", "The shares of the highest filled and the lowest empty state are means over any states that are degenerate with them. Those within 0.3 eV can differ, since a flatter band nearby can outweigh that state.", "The rest of the states lies in shells that aren't named, such as most elements' outer s, or in no orbital, as between the atoms. Most metals' empty p shells aren't projected on, so their neighbours' counts and shares take in part of that weight.", "The d shell of La is wide enough to take in part of the neighbours' states, so its weight in the filled states can be too high.", "The f shell of La is empty in the free atom, so its count is mixed in from other states, and its weight in the filled states depends much on the projection.", "These states are calculated without spin–orbit coupling, which would split Au 5d.", "The remaining notes are on the crystal's structure and ground state.", "r²SCAN can choose the wrong magnetic order, or give one to a crystal that really has none."], "caution": "The crystal's structure or ground state is in some doubt; see the notes after the results.", "structure": {"cell": {"a": 9.143, "b": 9.056, "c": 8.73, "beta": 108.98}, "sites": [["La", "2a", 0, 0, 0], ["Au", "2c", 0, 0, 0.5], ["Au", "2d", 0, 0.5, 0.5], ["S", "8j", 0.1683, 0.2519, 0.736], ["O", "8j", 0.0246, 0.3502, 0.675], ["O", "8j", 0.1397, 0.1632, 0.8626], ["O", "8j", 0.1795, 0.1589, 0.6001], ["O", "8j", 0.1934, 0.1572, 0.207]], "relaxed_in": "r²SCAN", "starting_structure": "a guess, made by putting other elements into another crystal's structure, and relaxing or resizing it with learned potentials"}, "values": {"filled_shells": {"La 5d": {"electrons_per_atom": 1.0, "centre_eV": -6.31, "lower_mark_eV": -10.1, "upper_mark_eV": -2.8}, "La 4f": {"electrons_per_atom": 0.2, "centre_eV": -4.55, "lower_mark_eV": -8.2, "upper_mark_eV": -2.1}, "Au 5d": {"electrons_per_atom": 9.1, "centre_eV": -4.07, "lower_mark_eV": -7.4, "upper_mark_eV": -2.1}, "S 3p": {"electrons_per_atom": 1.2, "centre_eV": -7.72, "lower_mark_eV": -9.1, "upper_mark_eV": -4.6}, "O 2p": {"electrons_per_atom": 4.8, "centre_eV": -4.55, "lower_mark_eV": -8.6, "upper_mark_eV": -2.0}}, "shares_within_0.3_eV_of_the_valence_band_top_percent": {"O 2p": 52, "Au 5d": 41, "S 3p": 1, "La 5d": 1, "the rest": 5}, "shares_within_0.3_eV_of_the_conduction_band_bottom_percent": {"O 2p": 46, "Au 5d": 44, "S 3p": 2, "the rest": 7}, "shares_of_the_highest_filled_state_percent": {"O 2p": 55, "Au 5d": 39, "S 3p": 1, "La 4f": 1, "the rest": 4}, "shares_of_the_lowest_empty_state_percent": {"O 2p": 48, "Au 5d": 41, "S 3p": 2, "La 5d": 2, "the rest": 8}, "other_spins_edge_below_the_valence_band_top_eV": 1.43, "other_spins_edge_above_the_conduction_band_bottom_eV": 0.0, "top_and_bottom_have_opposite_spins": false}, "ground_state": {"method": "r²SCAN", "program": "our DFT code", "energy_above_hull_meV_per_atom": 3, "magnetic_order": "ferromagnetic", "kind_of_order_is_decided_in_this_method": false}, "notes_on_the_results": {"notes": ["The remaining notes are on the crystal's structure and ground state.", "The magnetic order is undecided, since the lowest states are too close to rank with confidence.", "The gap depends on the order: in r²SCAN and on the same k-points, another state, with opposed spins and no net moment, has a gap that is 0.05 eV wider.", "Without a U, the gap in r²SCAN of a compound with moments on an open d shell can be several times too narrow."]}, "run_times": {"this_property": ["Our DFT code, r²SCAN single point with density of states (23 atoms, 100 k-points, 567-point k-mesh for the density of states, spin-polarised): 91 s on 16 vCPUs (AMD EPYC)."]}}